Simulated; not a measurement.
{"material": "P4₂/mnm MnF₂(100) on P-4m2 InGaP₂(100) [zincblende (110)]", "family": "junctions of semiconductors and insulators", "design": {"substrate": "InGaP2", "film": "MnF2", "fit": 1}, "method": "One abrupt interface between two stoichiometric slabs in vacuum, at 0 K, with the film strained to the substrate. Indices are on the axes of each space group's standard setting. Each crystal was relaxed beforehand in r²SCAN+rVV10 in VASP. The learned potential PET-MAD ranked its faces and endings, and with D3 chose the arrangement, and but for magnetic metals and some other magnets set the film's thinning and inner displacements and each slab's far face, which DFT holds as they are. r²SCAN+rVV10 in our DFT code (PAW, 480 eV, dipole correction) relaxed up to 6 Å on each side of the interface, and the same atoms of each slab alone, for up to three pairs of endings. The values are those of the pair with the highest work of separation less the cost of its two cuts, which is the potential's less what the bare slabs gain in DFT. Band edges are those of the unstrained bulk crystals in HSE06, plus any spin–orbit shift from r²SCAN in VASP, lined up by the atoms' potentials in each slab's middle, and followed to the interface along any field there.", "check_against_measurements": {"summary": "The valence offsets were compared with published measurements on 103 pairs, whatever face was measured, and the conduction offsets on 40, many of them derived from measured gaps. They were 0.91 and 0.93 eV off (root mean square). Half of the valence offsets were within 0.38 eV, but 19 missed by over 1 eV, and the worst by 3.9 eV. Sorted afterwards, those with a face that is said to be made neutral by a partly filled plane, or with a warning of a field, did no better than predicting no change, and those with a gap of over 6 eV were about 1.2 eV off. The work and the dipole are unchecked. About a fifth of the library was added after this comparison: most of its magnets, ordered alloys and semimetals, every crystal of over 24 atoms, and those with Pr, Nd or a noble gas.", "properties": {"valence offset": {"bar": "missed, with a mean error in a change of 0.92 eV, against a bar of 0.35 and 1.76 for predicting no change", "least_change_taken_as_resolved": "0.95 eV"}, "conduction offset": {"bar": "missed, with a mean error in a change of 0.70 eV, against a bar of 0.35 and 1.42 for predicting no change", "least_change_taken_as_resolved": "0.95 eV"}}}, "warnings": ["HSE06 can miss a magnet's gap by over 1 eV. It makes those of iron(III)'s and chromium(III)'s oxides too wide, and those of manganese(II)'s compounds too narrow.", "Under this face, InGaP₂'s ordered cell has planes with unlike shares of In and Ga, where a random alloy's are alike. So its bare levels and the values belong to this ordering and ending, and needn't be the alloy's.", "InGaP₂ is a small ordered cell, which stands for a crystal whose mixed atoms are usually disordered. Its gap and band edges may differ from a random one's by a few tenths of an eV.", "Nothing tests how far the two crystals would react in time, or whether this interface could be grown. Other faces, endings or oxygen contents can give very different values."], "caution": "Some of these results are doubtful; see the notes after them.", "substrate": {"formula": "InGaP2", "space_group": "P-4m2", "lattice_lengths_A": [3.985, 3.985, 5.709], "face": "(100)", "cells_in_the_ending": 1, "outer_planes_before_relaxing": "GaP, InP at 2.0 Å", "on_the_relaxed_bare_face": "each element's outermost atom lies at a depth of 0.0 Å for P, 0.7 Å for Ga and 2.1 Å for In", "hse06_gap_eV": 1.78, "r2scan_rvv10_gap_without_spin_orbit_coupling_eV": 1.39, "spin_orbit_coupling_included": true, "bare_ionisation_energy_eV": 5.76, "bare_electron_affinity_eV": 3.98}, "film": {"formula": "MnF2", "space_group": "P4_2/mnm", "lattice_lengths_A": [4.835, 4.835, 3.29], "face": "(100)", "cells_in_the_ending": 1, "outer_planes_before_relaxing": "F, Mn at 0.9 Å, F at 1.9 Å, F at 2.4 Å", "on_the_relaxed_bare_face": "each element's outermost atom lies at a depth of 0.0 Å for F and 0.9 Å for Mn", "space_group_note": "The group is that without the spins. The cell was relaxed in a magnetic order of lower symmetry.", "note": "The lattice lengths are the unstrained crystal's, and the bare levels the strained film's.", "hse06_gap_eV": 4.82, "r2scan_rvv10_gap_without_spin_orbit_coupling_eV": 2.88, "spin_orbit_coupling_included": false, "bare_ionisation_energy_eV": 7.61, "bare_electron_affinity_eV": 2.79}, "fit": "3 cells of MnF₂(100) on 2 of InGaP₂(100), with [01-1] along [001], in 45.5 Å² and 120 atoms; the film is strained by −0.6% and −4.1% in the plane and +2.6% along its normal", "values": {"valence_offset_eV": -1.06, "conduction_offset_eV": 1.98, "work_of_separation_J_per_m2": 0.55, "shortest_distance_across_A": 1.9, "interface_dipole_eV": 0.79, "alignment": "straddling (type I), with the lower conduction edge in InGaP₂ and the higher valence edge in InGaP₂"}, "standard_errors": {}, "definitions": {"valence_offset_eV": "The film's valence edge less the substrate's.", "conduction_offset_eV": "The film's conduction edge less the substrate's.", "work_of_separation_J_per_m2": "The energy to part the interface into two relaxed slabs, with the film still strained.", "shortest_distance_across_A": "The shortest distance between an atom of the substrate and one of the film.", "interface_dipole_eV": "How far joining raises the film's levels against the substrate's, from where a common vacuum level puts them."}, "search": ["the learned potential PET-MAD, with D3's dispersion, relaxed 32 placings of 2 pairs of endings, and has a work of separation of 0.31 J/m² for this one", "InGaP₂ ends, before relaxing and in one cell of its face, in GaP, InP at 2.0 Å", "MnF₂ ends, before relaxing and in one cell of its face, in F, Mn at 0.9 Å, F at 1.9 Å, F at 2.4 Å", "InGaP₂'s indices are on its ordered cell's axes, and its (100) is the (110) face of its parent zincblende", "the potential has no spin, and was given Zn in place of Mn", "in the search, magnetic MnF₂ kept its bulk's structure throughout"], "other_endings": ["in the same DFT with InGaP₂ ending in InP, GaP at 2.0 Å, which ranks 0.11 J/m² behind: valence offset −1.49 eV, conduction offset +1.55 eV, dipole +0.70 eV and work of separation 0.44 J/m², with a bare ionisation energy of 5.42 eV for InGaP₂ and F–In nearest across (its joined cell's furthest atom, of F, moved 0.58 Å)"], "bonding": "shortest distance across 1.90 Å (F–Ga, the film's atom first); contacts within 1.17 times their covalent radii and 0.7 Å of both atoms' shortest: F–Ga 2.2 per nm² at 1.90 Å, Mn–P 4.4 per nm² at 2.57–2.63 Å", "magnetism": ["bulk MnF₂ is antiferromagnetic, with 4.6 µB on Mn, which came lowest from 7 collinear starts in VASP's r²SCAN before it was relaxed, by 15 meV for each magnetic atom; longer and non-collinear orders weren't tried, and the real crystal's may differ", "in our DFT code's spheres, which differ from VASP's, its magnetic atoms nearest the interface have 4.0 to 4.1 µB on Mn, against 4.1 µB on Mn at the bare face; inside the slab they have 4.2 µB on Mn", "MnF₂'s cells are counted as magnetic ones, and its slab's moments needn't cancel", "with spins started as in the bulk, the joined cell has 0.0 µB, and its parts 0.0"], "moments_of_the_structures_atoms_bohr_magnetons": [0.0, -0.0, 0.0, -0.0, 0.0, -0.0, 0.0, 0.0, 0.0, -0.0, -0.0, 0.0, 0.0, -0.0, -0.0, 0.0, 0.0, -0.0, 0.0, 0.0, 0.0, 0.0, 0.01, 0.0, 0.0, -0.0, 0.0, -0.0, 0.0, 0.0, 0.0, 0.0, 0.0, 0.0, 0.0, 0.0, 0.0, 0.0, 0.0, 0.0, 0.0, 0.0, 0.0, 0.0, 0.0, 0.01, 0.0, 0.0, -0.07, -4.16, -0.02, 0.02, 4.18, 0.03, -0.03, -4.18, -0.03, 0.03, 4.18, 0.03, -0.03, -4.18, -0.03, 0.03, 4.18, 0.02, -0.03, -4.14, -0.01, 0.04, 4.08, 0.04, -0.07, -4.16, -0.02, 0.02, 4.18, 0.03, -0.03, -4.18, -0.03, 0.03, 4.18, 0.03, -0.03, -4.18, -0.03, 0.03, 4.18, 0.03, -0.03, -4.19, -0.02, 0.04, 4.07, 0.09, -0.07, -4.16, -0.02, 0.02, 4.18, 0.03, -0.03, -4.18, -0.03, 0.03, 4.18, 0.03, -0.03, -4.18, -0.03, 0.03, 4.18, 0.03, -0.03, -4.23, -0.04, 0.04, 4.03, 0.09], "structure": {"cell_A": [[0.0, 5.709, 0.0], [-7.969, 0.0, 0.0], [0.0, 0.0, 57.6]], "symbols": "In P Ga P In P Ga P In P Ga P In P Ga P In P Ga P In P Ga P In P Ga P In P Ga P In P Ga P In P Ga P In P Ga P In P Ga P F Mn F F Mn F F Mn F F Mn F F Mn F F Mn F F Mn F F Mn F F Mn F F Mn F F Mn F F Mn F F Mn F F Mn F F Mn F F Mn F F Mn F F Mn F F Mn F F Mn F F Mn F F Mn F F Mn F F Mn F", "substrate_atoms": 48, "positions_from_the_learned_potential_A": [[-3.99, 5.31, 7.67], [-2.0, 3.95, 7.1], [-1.99, 2.84, 9.21], [-3.98, 1.53, 9.24], [-3.98, 5.7, 11.27], [-1.99, 4.13, 11.24], [-1.99, 2.85, 13.24], [-3.98, 1.55, 13.24], [-3.98, 0.0, 15.24], [-1.99, 4.16, 15.24], [-1.99, 2.85, 17.23], [-3.98, 1.55, 17.23], [-3.98, 0.0, 19.22], [-1.99, 4.16, 19.22], [-1.99, 2.85, 21.21], [-3.98, 1.55, 21.21], [-3.98, 0.0, 23.2], [-1.99, 4.16, 23.2], [-1.95, 2.84, 25.17], [-3.98, 1.58, 25.16], [-4.0, 5.69, 27.13], [-2.0, 4.17, 27.14], [-2.08, 2.46, 28.75], [-4.06, 1.3, 29.26], [-0.01, 5.31, 7.67], [-5.98, 3.95, 7.1], [-5.98, 2.84, 9.21], [-7.97, 1.53, 9.24], [-7.97, 5.7, 11.27], [-5.98, 4.13, 11.24], [-5.98, 2.85, 13.24], [0.0, 1.55, 13.24], [0.0, 0.0, 15.24], [-5.98, 4.16, 15.24], [-5.98, 2.85, 17.23], [0.0, 1.55, 17.23], [0.0, 0.0, 19.22], [-5.98, 4.16, 19.22], [-5.98, 2.85, 21.21], [0.0, 1.55, 21.21], [0.0, 0.0, 23.2], [-5.98, 4.16, 23.2], [-6.03, 2.83, 25.17], [-0.01, 1.46, 25.29], [-0.01, 0.02, 27.48], [-6.01, 4.2, 27.11], [-5.92, 2.56, 28.76], [-7.96, 1.66, 29.49], [-4.87, 0.28, 50.5], [-5.67, 1.98, 49.52], [-3.82, 1.78, 48.55], [-6.48, 0.82, 48.02], [-3.02, 2.93, 47.05], [-4.87, 3.14, 46.07], [-4.87, 0.28, 45.54], [-5.67, 1.98, 44.57], [-3.82, 1.78, 43.59], [-6.48, 0.82, 43.06], [-3.02, 2.93, 42.09], [-4.87, 3.14, 41.11], [-4.87, 0.28, 40.58], [-5.67, 1.98, 39.61], [-3.82, 1.78, 38.63], [-6.48, 0.82, 38.1], [-3.02, 2.93, 37.13], [-4.87, 3.14, 36.15], [-4.87, 0.28, 35.62], [-5.67, 1.98, 34.65], [-3.82, 1.78, 33.67], [-6.48, 0.82, 33.14], [-5.67, 4.84, 32.17], [-4.87, 3.14, 31.19], [-7.52, 2.19, 50.5], [-0.36, 3.88, 49.52], [-6.48, 3.68, 48.55], [-1.17, 2.73, 48.02], [-5.67, 4.84, 47.05], [-7.52, 5.04, 46.07], [-7.52, 2.19, 45.54], [-0.36, 3.88, 44.57], [-6.48, 3.68, 43.59], [-1.17, 2.73, 43.06], [-5.67, 4.84, 42.09], [-7.52, 5.04, 41.11], [-7.52, 2.19, 40.58], [-0.36, 3.88, 39.61], [-6.48, 3.68, 38.63], [-1.17, 2.73, 38.1], [-5.67, 4.84, 37.13], [-7.52, 5.04, 36.15], [-7.52, 2.19, 35.62], [-0.36, 3.88, 34.65], [-6.48, 3.68, 33.67], [-1.17, 2.73, 33.14], [-0.36, 1.03, 32.17], [-7.52, 5.04, 31.19], [-2.21, 4.09, 50.5], [-3.02, 0.08, 49.52], [-1.17, 5.58, 48.55], [-3.82, 4.63, 48.02], [-0.36, 1.03, 47.05], [-2.21, 1.23, 46.07], [-2.21, 4.09, 45.54], [-3.02, 0.08, 44.57], [-1.17, 5.58, 43.59], [-3.82, 4.63, 43.06], [-0.36, 1.03, 42.09], [-2.21, 1.23, 41.11], [-2.21, 4.09, 40.58], [-3.02, 0.08, 39.61], [-1.17, 5.58, 38.63], [-3.82, 4.63, 38.1], [-0.36, 1.03, 37.13], [-2.21, 1.23, 36.15], [-2.21, 4.09, 35.62], [-3.02, 0.08, 34.65], [-1.17, 5.58, 33.67], [-3.82, 4.63, 33.14], [-3.02, 2.93, 32.17], [-2.21, 1.23, 31.19]], "relaxed_positions_A": [[-3.99, 5.31, 7.67], [-2.0, 3.95, 7.1], [-1.99, 2.84, 9.21], [-3.98, 1.53, 9.24], [-3.98, 5.7, 11.27], [-1.99, 4.13, 11.24], [-1.99, 2.85, 13.24], [-3.98, 1.55, 13.24], [-3.98, 0.0, 15.24], [-1.99, 4.16, 15.24], [-1.99, 2.85, 17.23], [-3.98, 1.55, 17.23], [-3.98, 0.0, 19.22], [-1.99, 4.16, 19.22], [-1.99, 2.85, 21.21], [-3.98, 1.55, 21.21], [-3.98, 0.0, 23.2], [-1.99, 4.16, 23.2], [-1.96, 2.87, 25.18], [-3.95, 1.55, 25.26], [-3.94, 5.77, 27.36], [-1.9, 4.31, 27.11], [-1.89, 2.69, 28.75], [-3.91, 1.67, 29.38], [-0.01, 5.31, 7.67], [-5.98, 3.95, 7.1], [-5.98, 2.84, 9.21], [-7.97, 1.53, 9.24], [-7.97, 5.7, 11.27], [-5.98, 4.13, 11.24], [-5.98, 2.85, 13.24], [0.0, 1.55, 13.24], [0.0, 0.0, 15.24], [-5.98, 4.16, 15.24], [-5.98, 2.85, 17.23], [0.0, 1.55, 17.23], [0.0, 0.0, 19.22], [-5.98, 4.16, 19.22], [-5.98, 2.85, 21.21], [0.0, 1.55, 21.21], [0.0, 0.0, 23.2], [-5.98, 4.16, 23.2], [-5.95, 2.87, 25.16], [0.03, 1.56, 25.24], [0.08, 0.16, 27.37], [-5.95, 4.29, 27.05], [-5.87, 2.9, 28.91], [-7.87, 1.68, 29.45], [-5.0, -0.2, 50.17], [-5.81, 1.49, 49.19], [-3.96, 1.29, 48.22], [-6.62, 0.34, 47.69], [-3.16, 2.45, 46.71], [-5.0, 2.65, 45.74], [-5.0, -0.2, 45.21], [-5.81, 1.49, 44.23], [-3.96, 1.29, 43.26], [-6.62, 0.34, 42.73], [-3.16, 2.45, 41.76], [-5.0, 2.65, 40.78], [-5.0, -0.2, 40.25], [-5.81, 1.49, 39.28], [-3.96, 1.29, 38.3], [-6.62, 0.34, 37.77], [-3.16, 2.45, 36.8], [-5.08, 2.55, 35.97], [-5.03, -0.36, 35.11], [-5.84, 1.47, 34.42], [-3.98, 1.36, 33.48], [-6.48, 0.68, 32.59], [-5.87, 4.5, 32.06], [-5.35, 4.27, 30.12], [-7.66, 1.7, 50.17], [-0.5, 3.4, 49.19], [-6.62, 3.19, 48.22], [-1.31, 2.24, 47.69], [-5.81, 4.35, 46.71], [-7.66, 4.55, 45.74], [-7.66, 1.7, 45.21], [-0.5, 3.4, 44.23], [-6.62, 3.19, 43.26], [-1.31, 2.24, 42.73], [-5.81, 4.35, 41.76], [-7.66, 4.55, 40.78], [-7.66, 1.7, 40.25], [-0.5, 3.4, 39.28], [-6.62, 3.19, 38.3], [-1.31, 2.24, 37.77], [-5.81, 4.35, 36.8], [-7.71, 4.49, 35.91], [-7.74, 1.68, 35.24], [-0.52, 3.41, 34.28], [-6.51, 3.3, 33.55], [-1.32, 2.39, 32.63], [-0.49, 0.54, 31.75], [-7.75, 4.41, 31.28], [-2.35, 3.6, 50.17], [-3.16, -0.41, 49.19], [-1.31, 5.09, 48.22], [-3.96, 4.14, 47.69], [-0.5, 0.54, 46.71], [-2.35, 0.75, 45.74], [-2.35, 3.6, 45.21], [-3.16, -0.41, 44.23], [-1.31, 5.09, 43.26], [-3.96, 4.14, 42.73], [-0.5, 0.54, 41.76], [-2.35, 0.75, 40.78], [-2.35, 3.6, 40.25], [-3.16, -0.41, 39.28], [-1.31, 5.09, 38.3], [-3.96, 4.14, 37.77], [-0.5, 0.54, 36.8], [-2.42, 0.71, 35.83], [-2.44, 3.56, 35.16], [-3.06, -0.41, 34.14], [-1.02, 5.32, 33.63], [-3.94, 3.94, 32.62], [-3.2, 2.16, 31.79], [-2.49, 0.25, 31.6]], "largest_force_eV_per_A": 0.046}, "notes_on_the_results": {"warnings": ["The joined cell has rearranged, moving an atom of F in MnF₂ by 1.8 Å, and another search could end elsewhere.", "The crystals have begun to react or mix, and the values include that. These atoms have lost at least half of their shortest bonds to their own crystal, and are bonded to the other: 1 F of MnF₂ (from Mn to Ga)."]}, "run_times": ["structure search with the learned potential PET-MAD and D3 (120 atoms): 239 s on 16 vCPUs (AMD EPYC).", "r²SCAN+rVV10 potentials and edges of a bulk crystal in our DFT code, 2 runs (4 to 6 atoms): 5 to 6 s each on 16 vCPUs (AMD EPYC).", "HSE06 band edges of a bulk crystal in our DFT code, 2 runs (4 to 6 atoms): 8 to 20 s each on 16 vCPUs (AMD EPYC, Intel Xeon).", "r²SCAN+rVV10 relaxation of a slab in our DFT code, 8 runs (48 to 120 atoms): 67 to 3,876 s each on 16 vCPUs (AMD EPYC, Intel Xeon).", "r²SCAN+rVV10 single point of a slab in our DFT code, 2 runs (120 atoms): 262 to 439 s each on 60 vCPUs (Intel Xeon).", "r²SCAN+rVV10 single point of a slab in our DFT code, 3 runs (48 to 72 atoms): 24 to 79 s each on 16 vCPUs (AMD EPYC)."]}